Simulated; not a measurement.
{"formula": "Ba2Rh2Ir3B4", "space_group": "Fmmm", "property": "orbital make-up of the electronic states", "method": {"name": "r²SCAN, with Löwdin's projections of the states", "program": "our DFT code", "known_error": "In our tests on 61 crystals, our DFT code and VASP agreed within 0.05 eV on a centre and 1 point on a share nine times in ten, but another choice of orbitals often changes a share by 10 to 60% of itself, and typically moves a centre by 0.1 eV, or by 0.3 for an early metal's d and 0.7 for a metal's p."}, "notes": ["Our DFT code projects the states on free atoms' orbitals, made orthogonal by Löwdin's method, and our own script averages over energy, so counts and shares are approximate.", "A shell's centre is the mean energy of the middle 80% of its filled states, over all its element's atoms, and its marks are the means around their 10% and 90% points. Its count includes its share of the bonds, so a formally empty shell has one too.", "Energies are from the Fermi level, and states are counted down to −12 eV, or −17 for Ba 5p and B 2p. A shell may have gaps between its marks, so its centre is a mean and needn't be a level. Weight in a distant band can pull a mark far out, and the centre too.", "Densities of states are of both spins, and are converged to about 5%, except beside narrow peaks and in dips. Those at the Fermi level are averaged over about 0.1 eV, so beside a steep edge they take in its tail.", "The rest of the states lies in shells that aren't named, such as most elements' outer s, or in no orbital, as between the atoms. Most metals' empty p shells aren't projected on, so their neighbours' counts and shares take in part of that weight.", "The empty d shell of Ba is projected on for the shares, and not for the counts.", "The d shell of Ba is wide enough to take in part of the neighbours' states, so its weight at the Fermi level can be too high.", "These states are calculated without spin–orbit coupling, which would split Ba 5p and Ir 5d."], "structure": {"cell": {"a": 5.61, "b": 10.45, "c": 11.308}, "sites": [["Ba", "8i", 0, 0, 0.3565], ["Rh", "8e", 0.25, 0.25, 0], ["Ir", "4a", 0, 0, 0], ["Ir", "8f", 0.25, 0.25, 0.25], ["B", "16m", 0, 0.1649, 0.1282]], "relaxed_in": "r²SCAN", "starting_structure": "a guess, made by putting other elements into another crystal's structure, and relaxing or resizing it with learned potentials"}, "values": {"filled_shells": {"Ba 5p": {"electrons_per_atom": 5.9, "centre_eV": -12.89, "lower_mark_eV": -13.8, "upper_mark_eV": -10.1}, "Rh 4d": {"electrons_per_atom": 8.3, "centre_eV": -2.66, "lower_mark_eV": -5.7, "upper_mark_eV": -0.9}, "Ir 5d": {"electrons_per_atom": 7.9, "centre_eV": -3.15, "lower_mark_eV": -6.2, "upper_mark_eV": -1.2}, "B 2p": {"electrons_per_atom": 2.5, "centre_eV": -3.8, "lower_mark_eV": -6.9, "upper_mark_eV": -0.7}}, "states_at_the_fermi_level_per_eV_per_atom": 0.33, "mean_states_per_eV_per_atom_in_ranges_from_the_fermi_level": {"−1.5 to 0 eV": 0.68, "−0.3 to 0 eV": 0.4, "0 to 0.3 eV": 0.21, "0 to 1.5 eV": 0.22}, "shares_at_the_fermi_level_percent": {"B 2p": 33, "Rh 4d": 22, "Ir 5d": 22, "Ba 5d": 10, "the rest": 12}, "states_at_the_fermi_level_per_eV_per_atom_of_its_element": {"Ba 5d": 0.18, "Rh 4d": 0.41, "Ir 5d": 0.27, "B 2p": 0.29}}, "ground_state": {"method": "r²SCAN", "program": "our DFT code", "energy_above_hull_meV_per_atom": 0, "magnetic_order": "none"}, "notes_on_the_results": {"notes": ["Within 1.5 eV of the Fermi level the density of states, per eV and atom and averaged over about 0.1 eV, is highest (1.30) at −1.25 eV. Within 1.5 eV of the Fermi level it is lowest (0.076) at +0.45 eV."]}, "run_times": {"this_property": ["Our DFT code, r²SCAN single point with density of states, 2 runs (11 atoms, 8×8×8 k-mesh, 15×15×15 k-mesh for the density of states): 35 to 41 s each on 16 vCPUs (AMD EPYC).", "Of these, the runs added for the analysis of the shells (methods run: r²SCAN) used 11 vCPU-minutes.", "Of these, the runs added for the analysis of the Fermi level (methods run: r²SCAN) used 9.3 vCPU-minutes.", "A calculation may also rest on runs that weren't added for it."]}}